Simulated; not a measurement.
{"formula": "AcPO4", "space_group": "P2_1/c", "property": "Bader charges", "method": {"name": "r²SCAN, with Bader's analysis of the density", "program": "our DFT code", "known_error": "In our tests on over 100 crystals, our DFT code's and VASP's mean charges of an element differed by 0.01 e in the median, and by about 0.3 e at most, in perchlorates, where our DFT code's match a calculation with all the electrons."}, "notes": ["A Bader charge is not an oxidation state: in a salt it's usually smaller, and in an alloy it also counts how the atoms share the space.", "Our own script averages the atoms' charges, and gives any maximum of the density on a bond between two like atoms of a non-metal or metalloid to those atoms.", "The values leave out spin–orbit coupling.", "The remaining notes are on the crystal's structure and ground state.", "The gap in r²SCAN is typically 20 to 30% too narrow, by our tests."], "caution": "The crystal's structure or ground state is in some doubt; see the notes after the results.", "structure": {"cell": {"a": 6.679, "b": 7.272, "c": 8.539, "beta": 126.91}, "sites": [["Ac", "4e", 0.1813, 0.1629, 0.2819], ["P", "4e", 0.3043, 0.666, 0.1935], ["O", "4e", 0.1157, 0.6717, 0.6205], ["O", "4e", 0.2006, 0.5121, 0.2498], ["O", "4e", 0.3195, 0.6122, 0.026], ["O", "4e", 0.428, 0.2191, 0.1346]], "relaxed_in": "r²SCAN", "starting_structure": "a guess, made by putting other elements into another crystal's structure, and relaxing or resizing it with learned potentials"}, "values": {"mean_charges_e": {"Ac": 2.43, "P": 3.87, "O": -1.58}, "mean_basin_volumes_Å3": {"Ac": 20.6, "P": 2.8, "O": 14.9}}, "ground_state": {"method": "r²SCAN", "program": "our DFT code", "energy_above_hull_meV_per_atom": 0, "magnetic_order": "none"}, "notes_on_the_results": {"notes": ["The remaining notes are on the crystal's structure and ground state.", "Learned potentials relaxed some other structures of this formula and put them higher, and DFT didn't calculate them, so one may still be lower."]}, "run_times": {"this_property": ["Our DFT code, r²SCAN single point with Bader charges (24 atoms, 126 k-points): 24 s on 16 vCPUs (Intel Xeon)."]}}